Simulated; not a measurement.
{"series": "Ordered monolayers: R–NH₂ → RNH₂*; bare GaN(10-10); 2.43 molecules per nm²", "what_changes": "the tail", "about": "These values are gathered from the members' own records, and the series may have further members that aren't given here. A pair of members is compared in the methods that have both. The methods disagree on it if two put it in opposite orders, each by more than any stated margin, and it's otherwise too close to tell if one is within that margin. Signs are counted likewise. A percentage is null where the mean size is within the margin. Agreement between methods doesn't show that they're right.", "quantities": [{"quantity": "the energy of the equation, per molecule, in eV", "methods_and_checks": ["Plane-wave PAW DFT in VASP 6.6.1, at 0 K with no vibrations. rev-vdW-DF2 relaxed the structures, and r²SCAN+rVV10, optB88-vdW and BEEF-vdW are single points on those. These calculations missed our marks against measured monolayers, as their changes of work function are off by 69 to 87%, mostly too negative, and their energies are unchecked. A second, harder search of 55 random layers found a packing over 0.1 eV lower for 3 of them, by up to 0.3 eV (16%). It moved their changes of work function, which depend strongly on the packing, by about 0.14 eV (12%) on average, and by up to 1.6 eV."], "members": [{"member": "R = phenyl", "note": "Protons moved as it relaxed. In each cell the molecules have given 2 to the face, where by the equation they give none. The values are of the relaxed structure.", "rev-vdW-DF2": -2.53, "r²SCAN+rVV10": -2.81, "optB88-vdW": -2.71, "BEEF-vdW": -2.14}, {"member": "R = octyl", "note": "Protons moved as it relaxed. In each cell the molecules have given 2 to the face, where by the equation they give none. The values are of the relaxed structure.", "rev-vdW-DF2": -2.56, "r²SCAN+rVV10": -2.77, "optB88-vdW": -2.87, "BEEF-vdW": -2.22}, {"member": "R = 1H,1H,2H,2H-perfluorodecyl", "note": "Protons moved as it relaxed. In each cell the molecules have given 2 to the face, where by the equation they give none. The values are of the relaxed structure.", "rev-vdW-DF2": -2.79, "r²SCAN+rVV10": -3.14, "optB88-vdW": -3.33, "BEEF-vdW": -2.69}, {"member": "R = dodecyl", "note": "Protons moved as it relaxed. In each cell the molecules have given 2 to the face, where by the equation they give none. The values are of the relaxed structure.", "rev-vdW-DF2": -2.88, "r²SCAN+rVV10": -3.1, "optB88-vdW": -3.34, "BEEF-vdW": -2.46}, {"member": "R = octadecyl", "note": "Protons moved as it relaxed. In each cell the molecules have given 2 to the face, where by the equation they give none. The values are of the relaxed structure.", "rev-vdW-DF2": -3.38, "r²SCAN+rVV10": -3.59, "optB88-vdW": -4.03, "BEEF-vdW": -2.86}], "agreement": {"margin": 0.1, "all methods": {"on_each_member's_sign": {"agree": 5, "disagree": 0}, "on_each_pair's_order": {"agree": 8, "disagree": 0, "too_close_to_tell": 2}}, "r²SCAN+rVV10 against rev-vdW-DF2": {"on_each_member's_sign": {"agree": 5, "disagree": 0}, "on_each_pair's_order": {"agree": 8, "disagree": 0, "too_close_to_tell": 2}, "mean_difference": -0.254, "mean_absolute_difference_as_percent_of_the_mean_size": 9.0, "mean_absolute_difference_in_changes_between_members_as_percent_of_their_mean_size": 17.3}, "optB88-vdW against rev-vdW-DF2": {"on_each_member's_sign": {"agree": 5, "disagree": 0}, "on_each_pair's_order": {"agree": 8, "disagree": 0, "too_close_to_tell": 2}, "mean_difference": -0.428, "mean_absolute_difference_as_percent_of_the_mean_size": 15.1, "mean_absolute_difference_in_changes_between_members_as_percent_of_their_mean_size": 57.9}, "BEEF-vdW against rev-vdW-DF2": {"on_each_member's_sign": {"agree": 5, "disagree": 0}, "on_each_pair's_order": {"agree": 8, "disagree": 0, "too_close_to_tell": 2}, "mean_difference": 0.354, "mean_absolute_difference_as_percent_of_the_mean_size": 12.5, "mean_absolute_difference_in_changes_between_members_as_percent_of_their_mean_size": 45.5}}}, {"quantity": "the change of work function, in eV", "methods_and_checks": ["Plane-wave PAW DFT in VASP 6.6.1, at 0 K with no vibrations. rev-vdW-DF2 relaxed the structures, and r²SCAN+rVV10, optB88-vdW and BEEF-vdW are single points on those. These calculations missed our marks against measured monolayers, as their changes of work function are off by 69 to 87%, mostly too negative, and their energies are unchecked. A second, harder search of 55 random layers found a packing over 0.1 eV lower for 3 of them, by up to 0.3 eV (16%). It moved their changes of work function, which depend strongly on the packing, by about 0.14 eV (12%) on average, and by up to 1.6 eV."], "members": [{"member": "R = phenyl", "note": "Protons moved as it relaxed. In each cell the molecules have given 2 to the face, where by the equation they give none. The values are of the relaxed structure.", "rev-vdW-DF2": -1.11, "r²SCAN+rVV10": -1.08, "optB88-vdW": -1.1, "BEEF-vdW": -1.01}, {"member": "R = octyl", "note": "Protons moved as it relaxed. In each cell the molecules have given 2 to the face, where by the equation they give none. The values are of the relaxed structure.", "rev-vdW-DF2": -0.59, "r²SCAN+rVV10": -0.54, "optB88-vdW": -0.57, "BEEF-vdW": -0.49}, {"member": "R = 1H,1H,2H,2H-perfluorodecyl", "note": "Protons moved as it relaxed. In each cell the molecules have given 2 to the face, where by the equation they give none. The values are of the relaxed structure.", "rev-vdW-DF2": 0.1, "r²SCAN+rVV10": 0.16, "optB88-vdW": 0.11, "BEEF-vdW": 0.2}, {"member": "R = dodecyl", "note": "Protons moved as it relaxed. In each cell the molecules have given 2 to the face, where by the equation they give none. The values are of the relaxed structure.", "rev-vdW-DF2": -0.54, "r²SCAN+rVV10": -0.49, "optB88-vdW": -0.53, "BEEF-vdW": -0.45}, {"member": "R = octadecyl", "note": "Protons moved as it relaxed. In each cell the molecules have given 2 to the face, where by the equation they give none. The values are of the relaxed structure.", "rev-vdW-DF2": -0.54, "r²SCAN+rVV10": -0.49, "optB88-vdW": -0.53, "BEEF-vdW": -0.45}], "agreement": {"margin": 0.3, "all methods": {"on_each_member's_sign": {"agree": 4, "disagree": 0, "too_close_to_tell": 1}, "on_each_pair's_order": {"agree": 7, "disagree": 0, "too_close_to_tell": 3}}, "r²SCAN+rVV10 against rev-vdW-DF2": {"on_each_member's_sign": {"agree": 4, "disagree": 0, "too_close_to_tell": 1}, "on_each_pair's_order": {"agree": 7, "disagree": 0, "too_close_to_tell": 3}, "mean_difference": 0.048, "mean_absolute_difference_as_percent_of_the_mean_size": 8.3, "mean_absolute_difference_in_changes_between_members_as_percent_of_their_mean_size": 2.4}, "optB88-vdW against rev-vdW-DF2": {"on_each_member's_sign": {"agree": 4, "disagree": 0, "too_close_to_tell": 1}, "on_each_pair's_order": {"agree": 7, "disagree": 0, "too_close_to_tell": 3}, "mean_difference": 0.012, "mean_absolute_difference_as_percent_of_the_mean_size": 2.1, "mean_absolute_difference_in_changes_between_members_as_percent_of_their_mean_size": 0.8}, "BEEF-vdW against rev-vdW-DF2": {"on_each_member's_sign": {"agree": 4, "disagree": 0, "too_close_to_tell": 1}, "on_each_pair's_order": {"agree": 7, "disagree": 0, "too_close_to_tell": 3}, "mean_difference": 0.096, "mean_absolute_difference_as_percent_of_the_mean_size": 16.7, "mean_absolute_difference_in_changes_between_members_as_percent_of_their_mean_size": 1.2}}}]}